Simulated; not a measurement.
{"property": "binding of a point defect to a dislocation", "host": "Mo", "host_structure": "bcc", "dislocation": "⟨100⟩ edge dislocation", "burgers_vector": "⟨100⟩, 3.13 Å long", "line": "⟨011⟩", "glide_plane": "{011}", "defect": "Cr in place of Mo", "series": ["Substitutes for Mo, and its vacancy, at the ⟨100⟩ edge dislocation in Mo, by defect", "Cr in place of Mo at the dislocations of Mo, by dislocation", "Substitutional Cr at the ⟨100⟩ edge dislocation in bcc elements, by host"], "definition": "The defect's energy in the perfect crystal less that at its best place found at the core, each over the same cell without it, so that a positive value means attraction. The defect is defined by the atoms added and removed, and may take any shape.", "cell": "A periodic cell of 588 atoms, 8.9 Å long along the line, has two straight dislocations of opposite sign. Each lies 20 Å from the nearest other, and the cell was strained to cancel its mean normal stresses across the line, which leaves shear stresses of up to 0.5 GPa. One dislocation takes the defect.", "method": "Plane-wave PAW DFT in our DFT code, at 0 K, with no vibrations or spin–orbit coupling. Every run has a cutoff of 330 eV (the middle of its fade, and below the program's default for many elements) and Gaussian smearing of 0.25 eV. PBEsol relaxed the structures, at its own lattice. The values in r²SCAN and RPBE are single points on those, scaled to each one's own volume. Each supercell's energy follows our DFT code's search for lower electronic states, magnetic ones included. The reference is a perfect supercell of 252 atoms with the same length along the line. Forces are under 0.02 eV/Å, with the atoms over 11 Å across the line from the defect held, on a 1×1×2 k-mesh that is shifted by a quarter step. Half-shifted meshes of 1×2×5 and 3×3×7 in the two cells, run from the same moments with no new search, change PBEsol's binding by -0.01 eV, which is added to each method's value. They also decide between places within 0.08 eV.", "search": "At the core the learned potential PET-OMat made 47 relaxations, from unlike sites and from random leaps. DFT relaxed 4 structures: the lowest of those and some sites picked for their strain or bonding. The perfect crystal was searched likewise, with 1 in DFT.", "known_errors": "This kind of calculation narrowly missed its check against measurements. r²SCAN gave 9 of 13 bindings within a factor of 1.5 (median error 18%), while H in Al, N in Fe, O in Ta and Ag in Al were 36 to 70% too weak. Differences between like cases had 13 of 16 signs right, but a median error of 53%, where 50% was allowed. That covers only the hosts Al, Fe, Ni, Cu, Ag, Ta and W. In a test with embedded-atom potentials, this cell bound a vacancy 3% more strongly in W and 0% more strongly in Fe than a cell over twice as wide. In 5 DFT repeats, a line at least half as long again changed the binding by 0.015 eV (3%) on average. In 11 random cases, a search twice as wide and from another seed changed none by over 0.03 eV (3%). On nine bindings in Al, Cu, Mo and W, eight of them in smaller cells, r²SCAN in VASP differed by 0.012 eV (2%) on average, and by at most 0.035 eV (9%). On 27 in Al, Nb and Ta it differed by 0.029 eV (4%) on average, and most for Fe, whose moments differed too: by 0.12 eV (14%) in Ta, and by 0.23 eV in Nb, where our DFT code found no binding. In 58 tests of r²SCAN, PBEsol and RPBE on small cells, these settings gave forces within 0.5% of those at 600 eV with the default cores.", "binding_energy_eV": {"PBEsol": 1.11, "r²SCAN": 1.09, "RPBE": 0.99}, "agreement": "All find attraction. They span 0.12 eV, or 11% of their mean size.", "by_place": {"about": "PBEsol's binding at each unlike place that it relaxed, on the relaxations' mesh, plus the finer meshes' change of the best place's binding. So the other rows can be 0.1 eV off.", "columns": ["x from the core's middle (Å)", "y", "the clean site's volume (% over the crystal's)", "nearest atoms", "binding (eV)"], "rows": [[0.8, -1.5, -6.2, "11 Mo at 2.43–3.00 Å", 1.11], [-0.7, -1.4, 1.6, "11 Mo at 2.46–3.03 Å", 0.82], [3.9, -14.6, -0.3, "14 Mo at 2.66–3.12 Å", 0.01, "between the dislocations"], [1.6, 1.0, 23.7, "6 Mo at 2.43–2.91 Å", -0.24]]}, "structures_in_PBEsol": {"about": "Of the main states. Atoms are given in Å from the guest, with z along the line, and at the core y normal to {011}. The crystal's nearest neighbours are 2.71 Å apart. A Löwdin charge depends on its basis, and suits only a comparison of the two places.", "clean_core": {"atoms_unlike_the_crystal's_by_common_neighbour_analysis_in_4.43_ang_of_line": {"other": 12}}, "at_the_core": {"ang_from_the_core's_middle": 1.7, "side": "the extra half-plane's (compressed)", "clean_site's_Voronoi_volume_percent_over_the_crystal's": -6.2, "nearest_atoms": "11 Mo at 2.43–3.00 Å", "ang_off_its_site": 0.12, "host_atoms_that_moved_over_0.3_bonds": 0, "Lowdin_charge_e": 0.27, "moment_added_to_the_cell_muB": 0.0, "atoms": ["Cr 0.00 0.00 0.00", "Mo -1.48 -1.93 0.00", "Mo 0.54 2.38 0.00", "Mo 1.50 -1.98 0.00", "Mo -1.35 0.37 -2.14", "Mo -1.35 0.37 2.14", "Mo 1.33 0.27 -2.18", "Mo 1.33 0.27 2.18", "Mo -2.73 0.53 0.00", "Mo 2.77 0.40 0.00", "Mo 0.00 -2.03 -2.21", "Mo 0.00 -2.03 2.21"]}, "in_the_perfect_crystal": {"nearest_atoms": "14 Mo at 2.68–3.11 Å", "ang_off_its_site": 0.0, "host_atoms_that_moved_over_0.3_bonds": 0, "Lowdin_charge_e": 0.32, "moment_added_to_the_cell_muB": 0.0, "atoms": ["Cr 0.00 0.00 0.00", "Mo 1.55 2.19 0.00", "Mo -1.55 2.19 0.00", "Mo 1.55 -2.19 0.00", "Mo -1.55 -2.19 0.00", "Mo 1.55 0.00 2.19", "Mo -1.55 0.00 2.19", "Mo 1.55 0.00 -2.19", "Mo -1.55 0.00 -2.19", "Mo 3.11 0.00 0.00", "Mo -3.11 0.00 0.00", "Mo 0.00 2.20 2.20", "Mo 0.00 -2.20 2.20", "Mo 0.00 2.20 -2.20", "Mo 0.00 -2.20 -2.20"]}}, "run_times": ["PBEsol relaxation of the host alone in the dipole's cell, with a search for lower electronic states, in our DFT code (588 atoms): 166 s on one H200.", "a search of a defect's sites and shapes, with the learned potential PET-OMat, 2 runs (252 to 588 atoms): 81 to 121 s each on 16 vCPUs (AMD EPYC).", "PBEsol relaxation of the defect in the dipole's cell, with a search for lower electronic states, in our DFT code, 4 runs (588 atoms): 151 to 193 s each on one H100.", "PBEsol single point of the host alone in the dipole's cell, on a finer mesh, in our DFT code (588 atoms): 27 s on one H200.", "PBEsol single point of the defect in the dipole's cell, on a finer mesh, in our DFT code (588 atoms): 30 s on one H100.", "r²SCAN single point of the defect in the dipole's cell, with a search for lower electronic states, in our DFT code (588 atoms): 173 s on one H100.", "r²SCAN single point of the host alone in the dipole's cell, with a search for lower electronic states, in our DFT code (588 atoms): 254 s on one H200.", "RPBE single point of the defect in the dipole's cell, with a search for lower electronic states, in our DFT code (588 atoms): 115 s on one H100.", "RPBE single point of the host alone in the dipole's cell, with a search for lower electronic states, in our DFT code (588 atoms): 136 s on one H200.", "PBEsol relaxation of the host alone in the perfect supercell, with a search for lower electronic states, in our DFT code (252 atoms): 1,207 s on 16 vCPUs (AMD EPYC).", "PBEsol relaxation of the defect in the perfect supercell, with a search for lower electronic states, in our DFT code (252 atoms): 34 s on one H100.", "PBEsol single point of the host alone in the perfect supercell, on a finer mesh, in our DFT code (252 atoms): 23 s on one H200.", "PBEsol single point of the defect in the perfect supercell, on a finer mesh, in our DFT code (252 atoms): 29 s on one H100.", "r²SCAN single point of the defect in the perfect supercell, with a search for lower electronic states, in our DFT code (252 atoms): 67 s on one H100.", "r²SCAN single point of the host alone in the perfect supercell, with a search for lower electronic states, in our DFT code (252 atoms): 2,073 s on 16 vCPUs (AMD EPYC).", "RPBE single point of the defect in the perfect supercell, with a search for lower electronic states, in our DFT code (252 atoms): 28 s on one H100.", "RPBE single point of the host alone in the perfect supercell, with a search for lower electronic states, in our DFT code (252 atoms): 1,298 s on 16 vCPUs (AMD EPYC)."]}